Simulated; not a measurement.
{"formula": "Nb2O3F3", "space_group": "R-3m", "property": "Bader charges", "method": {"name": "r²SCAN, with Bader's analysis of the density", "program": "our DFT code", "known_error": "In our tests on over 100 crystals, our DFT code's and VASP's mean charges of an element differed by 0.01 e in the median, and by about 0.3 e at most, in perchlorates, where our DFT code's match a calculation with all the electrons."}, "notes": ["A Bader charge is not an oxidation state: in a salt it's usually smaller, and in an alloy it also counts how the atoms share the space.", "Our own script averages the atoms' charges, and gives any maximum of the density on a bond between two like atoms of a non-metal or metalloid to those atoms.", "Electrons between the atoms, as in an electride, count as an atom's unless the density has a maximum there."], "values": {"mean_charges_e": {"Nb": 2.8, "O": -1.11, "F": -0.76}, "mean_basin_volumes_Å3": {"Nb": 9.8, "O": 16.6, "F": 15.5}}, "structure": {"cell": {"a": 5.608, "c": 13.742}, "sites": [["Nb", "6c", 0, 0, 0.2363], ["O", "9d", 0.5, 0, 0.5], ["F", "9e", 0.5, 0, 0]], "relaxed_in": "r²SCAN", "starting_structure": "a guess, made by putting other elements into another crystal's structure, and relaxing or resizing it with learned potentials"}, "ground_state": {"method": "r²SCAN", "program": "our DFT code", "energy_above_hull_meV_per_atom": 0, "magnetic_order": "none"}, "notes_on_the_results": {"notes": ["The basins leave out 7% of the cell, where the density is under 0.001 electrons per bohr³."]}, "run_times": {"this_property": ["Our DFT code, r²SCAN single point with Bader charges (8 atoms, 9×9×9 k-mesh, spin-polarised): 3.0 min on 4 vCPUs (AMD EPYC)."]}}